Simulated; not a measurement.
{"property": "nucleation of a metal on a surface: a small cluster, flat against heaped", "metal": "Cu", "atoms": 4, "substrate": "Ta(110)", "series": ["Cu clusters on Ta(110), by the number of atoms", "Clusters of 4 atoms on Ta(110), by the metal", "Clusters of 4 Cu atoms, by the substrate"], "slab": "The slab was cut from the bulk crystal, and its lowest 48 atoms are held. Its cell has 96 atoms.", "method": "Plane-wave PAW DFT, with a dipole correction, a 3×3 k-mesh and 0.15 eV of Gaussian smearing, from which the energies are extrapolated to none. r²SCAN+rVV10 (cutoff 450 eV) chose the structures. RPBE (420 eV) and PBEsol (420 eV) relaxed those again wherever they give a value, with no wider search. Each of these has its own lattice constant. In the DFT code each final energy had a search for lower electronic states with collinear spins, which doesn't try every magnetic order. There is no spin–orbit, zero-point or thermal term, and no vibrations were calculated. The free atom is in each method's lowest state, which needn't be the real atom's.", "search": "The learned potentials PET-MAD-S v1.6.0 and PET-OMat-S v1.0.0 (with D3) relaxed 216 random, grown and altered starts, and any that split or came within 4.3 Å of its periodic image was dropped. r²SCAN+rVV10 at 450 eV on a 2×2 k-mesh shifted off Γ began to relax 10 of their low structures, and went on with 4, of which 2 had the full settings. A potential also chose some of the relaxations' steps, but every structure here ends on DFT's own forces (at most 0.06 eV/Å, or 0.08 in the other relaxed methods).", "definitions": "A cluster is heaped if an atom sits on top of others, or stands over 1.2 Å above one and clearly further from the slab, so an upright one counts. Any other is called flat, and can be tilted, puckered or even three-dimensional. Either may be a saddle. One under which a bond of the slab has parted counts apart, as reacted. Reactions, alloying and defects weren't searched for. But for their difference, the energies are of the lower of flat and heaped, and a positive binding is a gain.", "known_errors": "This method missed our own marks against measurements. In r²SCAN+rVV10, dimers' binding on metals had a median error of 47% (0.09 eV; always guessing the measured median gives 34%), too strong in 6 of 14, with the right sign in 10 of 11 changes over 0.1 eV. Lone atoms' binding, nearly all on metals, had a median error of 26% (0.53 eV; always guessing the measured median gives 15%), too strong in 21 of 26, with the right sign in 48 of 62 changes over 0.1 eV. Whether the flat cluster of six is the lower gave the observed wetting in 50 of 59 pairs, and wrongly said 'wets' in 9 and 'does not wet' in 0, while guessing that metals alone are wetted gets 50. No nitride, silica or passivated face was among these. A search of twice the effort from another seed, on 25 random pairs of this sort, ended over 0.1 eV lower for 8 of 129 structures and as much higher for 1 (by at most 1.2 eV, or 11% of that one's binding against free atoms). It found 6 forms that the first hadn't, and missed 3. With a denser mesh (and a metal one layer thicker) or a wider sheet, the binding per atom of 12 clusters of four against free atoms moved by at most 0.09 eV (2%). Heaped less flat moved by at most 0.11 eV (10% of its mean size), but for one case whose new search missed the lowest heap, by 2.0 eV.", "energies_eV": {"binding per atom, against lone adatoms": {"r²SCAN+rVV10": 0.1, "RPBE": 0.05, "PBEsol": 0.12}, "binding of the last atom, against a lone adatom": {"r²SCAN+rVV10": 0.14, "RPBE": 0.08, "PBEsol": 0.16}, "energy per atom over the bulk metal": {"r²SCAN+rVV10": -0.06, "RPBE": -0.27, "PBEsol": -0.03}, "binding per atom, against free atoms": {"r²SCAN+rVV10": 4.19, "RPBE": 3.31, "PBEsol": 4.11}, "binding against two clusters, of 2 and 2 atoms": {"r²SCAN+rVV10": 0.2, "RPBE": 0.13, "PBEsol": 0.2}}, "agreement_on_the_sign": {"binding per atom, against lone adatoms": "all 3 methods agree"}, "forms_not_found": {"heaped": "Of the heaped structures that r²SCAN+rVV10 followed, 2 became flat."}, "structures_in_r²SCAN+rVV10": {"surface_cell_ang": [[11.41, -8.07], [7.61, 10.76]], "flat": {"shape": "a line", "raised_atoms": 0, "distances_between_neighbours_ang": [2.65, 2.65, 2.66], "each_atom's_nearest_in_the_slab_ang": ["Ta 2.56, Ta 2.63, Ta 2.69", "Ta 2.56, Ta 2.59, Ta 2.85", "Ta 2.56, Ta 2.59, Ta 2.85", "Ta 2.56, Ta 2.63, Ta 2.69"], "heights_over_the_clean_slab's_highest_atom_but_H_ang": [1.92, 1.92, 1.92, 1.92], "largest_move_of_a_slab_atom_but_H_ang": 0.14, "bader_charge_e": -1.7, "atoms'_Hirshfeld_moments_muB": [0.0, 0.0, 0.0, 0.0], "moment_of_the_cell_muB": 0.0, "work_function_eV": 4.61, "binding_within_the_cluster_lifted_off_and_frozen_eV": 4.16, "binding_of_that_frozen_cluster_to_the_slab_eV": 12.61, "distance_to_its_periodic_image_ang": 9.1, "atoms_from_its_middle_ang": ["Cu 3.97 0.18 0.00", "Cu 1.33 0.07 0.00", "Cu -1.33 -0.07 0.00", "Cu -3.97 -0.18 0.00"], "nearest_slab_atoms_ang": ["Ta 3.25 -1.40 -1.87", "Ta -3.25 1.41 -1.87", "Ta -0.36 1.40 -1.86", "Ta 0.36 -1.40 -1.86", "Ta 2.49 1.40 -1.89", "Ta -2.49 -1.40 -1.89", "Ta 5.31 1.39 -1.90", "Ta -5.32 -1.39 -1.90", "Ta 6.14 -1.32 -1.86", "Ta -6.14 1.32 -1.87"]}}, "lone_adatom": {"binding_against_the_free_atom_eV": {"r²SCAN+rVV10": 4.09, "RPBE": 3.26, "PBEsol": 3.99}, "in_r²SCAN+rVV10": {"each_atom's_nearest_in_the_slab_ang": ["Ta 2.56, Ta 2.56, Ta 2.91, Ta 2.93"], "heights_over_the_clean_slab's_highest_atom_but_H_ang": [1.88], "largest_move_of_a_slab_atom_but_H_ang": 0.08, "bader_charge_e": -0.45, "atoms'_Hirshfeld_moments_muB": [0.0], "moment_of_the_cell_muB": 0.0, "work_function_eV": 4.85}}, "free_atom's_unpaired_electrons": {"r²SCAN+rVV10": 1.0, "RPBE": 1.0, "PBEsol": 1.0}, "bulk_metal_cohesive_energy_eV": {"r²SCAN+rVV10": 4.14, "RPBE": 3.04, "PBEsol": 4.08}, "clean_slab_in_r²SCAN+rVV10": {"work_function_eV": 4.99}, "other_runs": "Those of the lone adatom, the clean slab and the other references are in this pair's record of two atoms, and each smaller cluster's in its own.", "run_times": ["search for a cluster's structures on the learned potential PET-MAD-S v1.6.0 (100 atoms): 495 s on 8 vCPUs (AMD EPYC).", "search for a cluster's structures on the learned potential PET-OMat-S v1.0.0 (100 atoms): 268 s on 8 vCPUs (AMD EPYC).", "r²SCAN+rVV10 points of a first look at a cluster (first steps chosen on PET-MAD-S v1.6.0, corrected to them), in the DFT code, 5 runs (100 atoms): 314 to 381 s each on 8 vCPUs (AMD EPYC).", "r²SCAN+rVV10 points of a first look at a cluster (first steps chosen on PET-OMat-S v1.0.0, corrected to them), in the DFT code, 5 runs (100 atoms): 343 to 424 s each on 8 vCPUs (AMD EPYC).", "r²SCAN+rVV10 points that relax a cluster, with the search for lower states (first steps chosen on PET-OMat-S v1.0.0, corrected to them), in the DFT code, 2 runs (100 atoms): 859 to 1,161 s each on 32 vCPUs (AMD EPYC).", "RPBE points that relax a cluster, with the search for lower states (first steps chosen on PET-OMat-S v1.0.0, corrected to them), in the DFT code (100 atoms): 577 s on 32 vCPUs (Intel Xeon).", "PBEsol points that relax a cluster, with the search for lower states (first steps chosen on PET-OMat-S v1.0.0, corrected to them), in the DFT code (100 atoms): 483 s on 32 vCPUs (AMD EPYC).", "r²SCAN+rVV10 single points of a cluster lifted off its slab, with the search for lower states, in the DFT code (4 atoms): 85 s on 8 vCPUs (AMD EPYC)."]}